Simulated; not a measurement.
{"formula": "CuAgGa2Po2Se2", "space_group": "C2", "property": "Bader charges", "method": {"name": "r²SCAN+rVV10, with Bader's analysis of the density", "program": "our DFT code", "known_error": "In our tests on over 100 crystals, our DFT code's and VASP's mean charges of an element differed by 0.01 e in the median, and by about 0.3 e at most, in perchlorates, where our DFT code's match a calculation with all the electrons."}, "notes": ["A Bader charge is not an oxidation state: in a salt it's usually smaller, and in an alloy it also counts how the atoms share the space.", "Our own script averages the atoms' charges, and gives any maximum of the density on a bond between two like atoms of a non-metal or metalloid to those atoms.", "Electrons between the atoms, as in an electride, count as an atom's unless the density has a maximum there.", "The values leave out spin–orbit coupling.", "The remaining notes are on the crystal's structure and ground state.", "Nearly all the compounds of Po from which the hull is built are copies of like elements' compounds, so a missing competing phase is likelier than usual.", "r²SCAN+rVV10 puts Cu's and Ag's filled d levels too high, so such a compound's gap is typically 0.6 to 1.1 eV too narrow, and can close."], "structure": {"cell": {"a": 8.44, "b": 11.849, "c": 5.914, "beta": 133.22}, "sites": [["Cu", "2a", 0, 0, 0], ["Ag", "2b", 0, 0.1883, 0.5], ["Ga", "2a", 0, 0.4751, 0], ["Ga", "2b", 0, 0.7157, 0.5], ["Po", "4c", 0.2397, 0.8529, 0.4719], ["Se", "4c", 0.2247, 0.5915, 0.9583]], "relaxed_in": "r²SCAN+rVV10", "starting_structure": "a guess, made by putting other elements into another crystal's structure, with its cell estimated from like compounds, by learned potentials and a fit to DFT's volumes"}, "values": {"mean_charges_e": {"Cu": 0.31, "Ag": 0.2, "Ga": 0.76, "Po": -0.28, "Se": -0.73}, "mean_basin_volumes_Å3": {"Cu": 16.9, "Ag": 23.9, "Ga": 17.9, "Po": 39.2, "Se": 30.2}}, "ground_state": {"method": "r²SCAN+rVV10", "program": "our DFT code", "energy_above_hull_meV_per_atom": 78, "magnetic_order": "none"}, "run_times": {"this_property": ["Our DFT code, r²SCAN+rVV10 single point with Bader charges (8 atoms, 432 k-points): 29 s on 16 vCPUs (AMD EPYC)."]}}